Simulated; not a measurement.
{"formula": "Sr3LuIrO6", "space_group": "R-3c", "property": "effective masses", "method": {"name": "r²SCAN without spin–orbit coupling or phonons, as the bare bands' conductivity masses, averaged over each edge's carriers at 300 K", "program": "The DFT code and BoltzTraP2 26.3.1", "known_error": "We have no test on the edges of a gap that may lie between d levels, whose masses depend strongly on the functional."}, "notes": ["A carrier's mass is the harmonic mean over directions.", "The distance to the next band is the least at one k-point, among the states within 0.1 eV of the edge.", "Spin–orbit coupling on its heavy atoms can change the masses markedly.", "r²SCAN puts lutetium's filled 4f level too high, so it may form the valence top here or mix into it, where a real crystal's doesn't.", "Coordinates of k are in the reciprocal axes of the conventional cell.", "The remaining notes are on the crystal's structure and ground state.", "In our tests on compounds of Rh, Ir, Pd, Pt or Au with oxygen or a halogen, the gap in r²SCAN was typically 30 to 50% narrower than HSE06's, which may itself be too wide.", "With spin–orbit coupling a gap in r²SCAN is usually too narrow, so it needn't be nearer the real one than the gap without."], "caution": "Some of these results are doubtful; see the notes after them.", "structure": {"cell": {"a": 9.739, "c": 11.337}, "sites": [["Sr", "18e", 0.369, 0, 0.25], ["Lu", "6a", 0, 0, 0.25], ["Ir", "6b", 0, 0, 0], ["O", "36f", 0.0209, 0.1769, 0.3844]], "relaxed_in": "r²SCAN", "starting_structure": "a guess, made by putting other elements into another crystal's structure, and relaxing or resizing it with learned potentials"}, "values": {"electron_mass_mₑ": 0.76, "electron_masses_by_direction_mₑ": {"in the ab plane": 0.88, "along c": 0.6}, "electron_density_of_states_mass_mₑ": 0.71, "effective_density_of_conduction_states_at_300_K_per_cm3": 1.5e+19, "conduction_bottom_at": "Γ", "distance_to_the_next_conduction_band_eV": 0.06, "hole_mass_mₑ": 2.1, "hole_masses_by_direction_mₑ": {"in the ab plane": 4.4, "along c": 1.0}, "hole_density_of_states_mass_mₑ": 2.6, "effective_density_of_valence_states_at_300_K_per_cm3": 1e+20, "valence_top_at": "Γ", "distance_to_the_next_valence_band_eV": 0.05}, "ground_state": {"method": "r²SCAN", "program": "dft", "energy_above_hull_meV_per_atom": 0, "magnetic_order": "none"}, "notes_on_the_results": {"notes": ["With spin–orbit coupling the valence top is at a point near k = (0.33, 0.67, 0.17), so the holes' masses may differ from these."]}, "run_times": {"this_property": ["r²SCAN single point with band energies (22 atoms, 32 k-points, bands at 28 k-points): 35 s on 4 vCPUs (Intel Xeon).", "r²SCAN single point with band energies, 5 runs (22 atoms, 32 k-points): from 16 s (bands at 164 k-points) to 68 s (bands at 320 k-points) on 16 vCPUs, summing to 3.1 min.", "BoltzTraP2, band interpolation and Boltzmann transport (22 atoms, 11 bands, 494 irreducible k-points): 21 s on 4 vCPUs (AMD EPYC).", "Together these used 53 vCPU-minutes."]}}